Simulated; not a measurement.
{"material": "Fm-3m Mg₂Ge(110) on I-42d ZnGeP₂(110)", "family": "junctions of semiconductors and insulators", "design": {"substrate": "ZnGeP2", "film": "Mg2Ge", "fit": 1}, "method": "One abrupt interface between two stoichiometric slabs in vacuum, at 0 K, with the film strained to the substrate. Indices are on the axes of each space group's standard setting. Each crystal was relaxed beforehand in r²SCAN+rVV10 in VASP. The learned potential PET-MAD ranked its faces and endings, and with D3 chose the arrangement, and but for magnetic metals and some other magnets set the film's thinning and inner displacements and each slab's far face, which DFT holds as they are. r²SCAN+rVV10 in our DFT code (PAW, 480 eV, dipole correction) relaxed up to 6 Å on each side of the interface, and the same atoms of each slab alone, for up to three pairs of endings. The values are those of the pair with the highest work of separation less the cost of its two cuts, which is the potential's less what the bare slabs gain in DFT. Band edges are those of the unstrained bulk crystals in HSE06, plus any spin–orbit shift from r²SCAN in VASP, lined up by the atoms' potentials in each slab's middle, and followed to the interface along any field there.", "check_against_measurements": {"summary": "The valence offsets were compared with published measurements on 103 pairs, whatever face was measured, and the conduction offsets on 40, many of them derived from measured gaps. They were 0.91 and 0.93 eV off (root mean square). Half of the valence offsets were within 0.38 eV, but 19 missed by over 1 eV, and the worst by 3.9 eV. Sorted afterwards, those with a face that is said to be made neutral by a partly filled plane, or with a warning of a field, did no better than predicting no change, and those with a gap of over 6 eV were about 1.2 eV off. The work and the dipole are unchecked. About a fifth of the library was added after this comparison: most of its magnets, ordered alloys and semimetals, every crystal of over 24 atoms, and those with Pr, Nd or a noble gas.", "properties": {"valence offset": {"bar": "missed, with a mean error in a change of 0.92 eV, against a bar of 0.35 and 1.76 for predicting no change", "least_change_taken_as_resolved": "0.95 eV"}, "conduction offset": {"bar": "missed, with a mean error in a change of 0.70 eV, against a bar of 0.35 and 1.42 for predicting no change", "least_change_taken_as_resolved": "0.95 eV"}}}, "known_limit": "Our DFT code often warns that a k-mesh, which is shifted off Γ, lacks the crystal's symmetry. For 107 bulk crystals with that warning, the HSE06 gaps were within 0.1 eV of VASP's. Its effect on the slabs is untested.", "warnings": ["Nothing tests how far the two crystals would react in time, or whether this interface could be grown. Other faces, endings or oxygen contents can give very different values."], "substrate": {"formula": "ZnGeP2", "space_group": "I-42d", "lattice_lengths_A": [5.432, 5.432, 10.681], "face": "(110)", "cells_in_the_ending": 1, "outer_planes_before_relaxing": "ZnGeP₂, ZnGeP₂ at 1.9 Å", "on_the_relaxed_bare_face": "each element's outermost atom lies at a depth of 0.0 Å for P, 0.7 Å for Zn and 0.7 Å for Ge", "hse06_gap_eV": 1.87, "r2scan_rvv10_gap_without_spin_orbit_coupling_eV": 1.39, "spin_orbit_coupling_included": true, "bare_ionisation_energy_eV": 5.69, "bare_electron_affinity_eV": 3.83}, "film": {"formula": "Mg2Ge", "space_group": "Fm-3m", "lattice_lengths_A": [6.343, 6.343, 6.343], "face": "(110)", "cells_in_the_ending": 1, "outer_planes_before_relaxing": "Mg₂Ge, Mg₂Ge at 2.2 Å", "on_the_relaxed_bare_face": "each element's outermost atom lies at a depth of 0.0 Å for Ge and 0.1 Å for Mg", "note": "The lattice lengths are the unstrained crystal's, and the bare levels the strained film's.", "hse06_gap_eV": 0.42, "r2scan_rvv10_gap_without_spin_orbit_coupling_eV": 0.39, "spin_orbit_coupling_included": true, "bare_ionisation_energy_eV": 4.05, "bare_electron_affinity_eV": 3.62}, "fit": "3 cells of Mg₂Ge(110) on 2 of ZnGeP₂(110), with [1-1-2] along [1-10], in 82.1 Å² and 186 atoms; the film is strained by −1.1% and −2.8% in the plane and +1.0% along its normal", "values": {"valence_offset_eV": 0.76, "conduction_offset_eV": -0.69, "work_of_separation_J_per_m2": 1.4, "shortest_distance_across_A": 2.39, "interface_dipole_eV": -0.89, "alignment": "straddling (type I), with the lower conduction edge in Mg₂Ge and the higher valence edge in Mg₂Ge"}, "standard_errors": {}, "definitions": {"valence_offset_eV": "The film's valence edge less the substrate's.", "conduction_offset_eV": "The film's conduction edge less the substrate's.", "work_of_separation_J_per_m2": "The energy to part the interface into two relaxed slabs, with the film still strained.", "shortest_distance_across_A": "The shortest distance between an atom of the substrate and one of the film.", "interface_dipole_eV": "How far joining raises the film's levels against the substrate's, from where a common vacuum level puts them."}, "search": ["the learned potential PET-MAD, with D3's dispersion, relaxed 32 placings, and has a work of separation of 1.50 J/m² for this one", "ZnGeP₂ ends, before relaxing and in one cell of its face, in ZnGeP₂, ZnGeP₂ at 1.9 Å", "Mg₂Ge ends, before relaxing and in one cell of its face, in Mg₂Ge, Mg₂Ge at 2.2 Å"], "other_endings": [], "bonding": "shortest distance across 2.39 Å (Ge–P, the film's atom first); contacts within 1.17 times their covalent radii and 0.7 Å of both atoms' shortest: Ge–P 2.4 per nm² at 2.39–2.44 Å, Ge–Zn 2.4 per nm² at 2.51–2.58 Å, Mg–P 7.3 per nm² at 2.62–2.77 Å, Mg–Ge 4.9 per nm² at 2.76–2.93 Å, Mg–Zn 2.4 per nm² at 2.77–2.89 Å", "structure": {"cell_A": [[4.486, 6.237, 0.0], [-8.672, 6.237, 0.0], [0.0, 0.0, 57.6]], "symbols": "P Zn Ge P P Zn Ge P P Zn Ge P P Zn Ge P P Zn Ge P P Zn Ge P P Zn Ge P P Zn Ge P P Zn Ge P P Zn Ge P P Zn Ge P P Zn Ge P P Zn Ge P P Zn Ge P P Zn Ge P P Zn Ge P P Zn Ge P P Zn Ge P P Zn Ge P P Zn Ge P P Zn Ge P P Zn Ge P P Zn Ge P P Zn Ge P Mg Mg Ge Mg Mg Ge Mg Mg Ge Mg Mg Ge Mg Mg Ge Mg Mg Ge Mg Mg Ge Mg Mg Ge Mg Mg Ge Mg Mg Ge Mg Mg Ge Mg Mg Ge Mg Mg Ge Mg Mg Ge Mg Mg Ge Mg Mg Ge Mg Mg Ge Mg Mg Ge Mg Mg Ge Mg Mg Ge Mg Mg Ge Mg Mg Ge Mg Mg Ge Mg Mg Ge Mg Mg Ge Mg Mg Ge Mg Mg Ge Mg Mg Ge Mg Mg Ge Mg Mg Ge", "substrate_atoms": 96, "positions_from_the_learned_potential_A": [[-5.49, 8.64, 6.83], [-1.38, 3.27, 7.54], [-5.65, 6.55, 7.56], [-1.11, 5.59, 7.07], [2.27, 5.44, 9.06], [-6.38, 9.32, 8.97], [4.45, 6.24, 9.06], [0.05, 2.34, 9.12], [-1.04, 5.46, 10.99], [-5.4, 6.23, 11.02], [-1.04, 3.13, 11.02], [-5.34, 8.59, 11.0], [0.05, 2.35, 12.91], [0.0, 0.0, 12.93], [-6.43, 9.36, 12.93], [2.27, 5.44, 12.94], [-5.35, 8.56, 14.83], [-1.05, 3.12, 14.85], [-5.38, 6.24, 14.85], [-1.0, 5.47, 14.86], [2.29, 5.47, 16.75], [-6.43, 9.36, 16.77], [0.0, 0.0, 16.77], [0.03, 2.33, 16.79], [-1.02, 5.44, 18.67], [-5.38, 6.24, 18.69], [-1.05, 3.12, 18.69], [-5.34, 8.59, 18.71], [0.05, 2.35, 20.59], [0.0, 0.0, 20.61], [-6.43, 9.36, 20.61], [2.27, 5.44, 20.63], [-5.35, 8.56, 22.51], [-1.05, 3.12, 22.53], [-5.38, 6.24, 22.53], [-1.0, 5.47, 22.55], [2.29, 5.46, 24.44], [2.23, 3.12, 24.42], [0.0, 0.01, 24.45], [0.03, 2.33, 24.47], [-1.02, 5.41, 26.35], [1.2, 6.2, 26.39], [-1.11, 3.08, 26.35], [-5.37, 8.63, 26.37], [-0.1, 2.42, 28.34], [-4.17, 12.4, 28.32], [-6.42, 9.18, 28.4], [2.21, 5.34, 28.35], [1.09, 8.64, 6.83], [-3.47, 9.51, 7.54], [0.93, 6.55, 7.56], [-7.69, 5.59, 7.07], [-4.31, 5.44, 9.06], [0.19, 9.32, 8.97], [-2.12, 6.24, 9.06], [-2.05, 8.58, 9.12], [-3.13, 11.7, 10.99], [1.18, 6.23, 11.02], [-3.14, 9.37, 11.02], [-3.25, 2.36, 11.0], [-2.05, 8.59, 12.91], [-2.09, 6.24, 12.93], [0.15, 9.36, 12.93], [-4.31, 5.44, 12.94], [1.22, 8.56, 14.83], [-3.14, 9.36, 14.85], [1.2, 6.24, 14.85], [-7.58, 5.47, 14.86], [-4.29, 5.47, 16.75], [0.15, 9.36, 16.77], [-2.09, 6.24, 16.77], [-2.06, 8.56, 16.79], [-3.11, 11.68, 18.67], [1.2, 6.24, 18.69], [-3.14, 9.36, 18.69], [-3.24, 2.35, 18.71], [-2.05, 8.59, 20.59], [-2.09, 6.24, 20.61], [0.15, 9.36, 20.61], [-4.31, 5.44, 20.63], [1.22, 8.56, 22.51], [-3.14, 9.36, 22.53], [1.2, 6.24, 22.53], [-7.58, 5.47, 22.55], [-4.28, 5.46, 24.44], [0.13, 9.35, 24.43], [-2.09, 6.24, 24.44], [-2.08, 8.57, 24.46], [-7.57, 5.48, 26.37], [-5.36, 6.32, 26.34], [-3.16, 9.39, 26.36], [1.21, 8.53, 26.32], [-2.04, 8.67, 28.25], [-2.33, 6.33, 28.02], [0.38, 9.17, 28.4], [-4.46, 5.35, 28.39], [-3.31, 4.12, 50.67], [1.16, 7.44, 50.66], [-1.13, 2.67, 50.77], [-1.16, 1.14, 48.49], [-1.1, 4.19, 48.49], [1.12, 5.78, 48.51], [-3.3, 4.23, 46.2], [1.15, 7.33, 46.2], [-1.12, 2.67, 46.2], [-1.15, 1.11, 43.94], [-1.09, 4.21, 43.94], [1.12, 5.78, 43.94], [-3.3, 4.23, 41.67], [1.15, 7.33, 41.67], [-1.12, 2.67, 41.67], [-1.15, 1.11, 39.41], [-1.09, 4.21, 39.41], [1.12, 5.78, 39.41], [-3.3, 4.23, 37.15], [1.15, 7.33, 37.14], [-1.12, 2.67, 37.15], [-1.15, 1.12, 34.89], [-1.11, 4.23, 34.87], [1.12, 5.79, 34.88], [-3.33, 4.2, 32.54], [1.19, 7.38, 32.68], [-1.12, 2.72, 32.63], [-1.2, 1.14, 30.48], [-0.98, 4.16, 30.2], [1.14, 5.76, 30.45], [1.07, 4.12, 50.67], [-7.62, 7.44, 50.66], [-5.42, 8.9, 50.77], [-5.44, 7.37, 48.49], [-5.38, 10.42, 48.49], [-7.65, 5.78, 48.51], [1.09, 4.23, 46.2], [-7.62, 7.33, 46.2], [-5.41, 8.9, 46.2], [-5.44, 7.35, 43.94], [-5.38, 10.45, 43.94], [-7.65, 5.78, 43.94], [1.09, 4.23, 41.67], [-7.62, 7.33, 41.67], [-5.41, 8.9, 41.67], [-5.44, 7.35, 39.41], [-5.38, 10.45, 39.41], [-7.65, 5.78, 39.41], [1.09, 4.23, 37.15], [-7.62, 7.33, 37.14], [-5.41, 8.9, 37.15], [-5.43, 7.34, 34.91], [-5.37, 10.45, 34.9], [-7.64, 5.78, 34.94], [1.11, 4.2, 32.65], [-7.62, 7.37, 32.72], [-5.4, 8.88, 32.69], [-5.5, 7.3, 30.28], [-5.26, 10.46, 30.54], [-7.71, 5.86, 30.61], [-3.21, 10.36, 50.67], [-3.23, 7.44, 50.66], [-1.03, 8.9, 50.77], [-1.06, 7.37, 48.49], [-5.48, 4.19, 48.49], [-3.27, 5.78, 48.51], [-3.2, 10.47, 46.2], [-3.24, 7.33, 46.2], [-1.02, 8.9, 46.2], [-1.05, 7.35, 43.94], [-5.48, 4.21, 43.94], [-3.27, 5.78, 43.94], [-3.2, 10.47, 41.67], [-3.24, 7.33, 41.67], [-1.02, 8.9, 41.67], [-1.05, 7.35, 39.41], [-5.48, 4.21, 39.41], [-3.27, 5.78, 39.41], [-3.2, 10.47, 37.15], [-3.24, 7.33, 37.14], [-1.02, 8.9, 37.15], [-1.07, 7.35, 34.86], [-5.46, 4.2, 34.87], [-3.27, 5.78, 34.85], [-3.2, 10.48, 32.73], [-3.26, 7.37, 32.58], [-1.03, 8.88, 32.56], [-0.9, 7.39, 30.3], [-1.41, 10.38, 30.2], [-3.13, 5.77, 30.41]], "relaxed_positions_A": [[-5.49, 8.64, 6.83], [-1.38, 3.27, 7.54], [-5.65, 6.55, 7.56], [-1.11, 5.59, 7.07], [2.27, 5.44, 9.06], [-6.38, 9.32, 8.97], [4.45, 6.24, 9.06], [0.05, 2.34, 9.12], [-1.04, 5.46, 10.99], [-5.4, 6.23, 11.02], [-1.04, 3.13, 11.02], [-5.34, 8.59, 11.0], [0.05, 2.35, 12.91], [0.0, 0.0, 12.93], [-6.43, 9.36, 12.93], [2.27, 5.44, 12.94], [-5.35, 8.56, 14.83], [-1.05, 3.12, 14.85], [-5.38, 6.24, 14.85], [-1.0, 5.47, 14.86], [2.29, 5.47, 16.75], [-6.43, 9.36, 16.77], [0.0, 0.0, 16.77], [0.03, 2.33, 16.79], [-1.02, 5.44, 18.67], [-5.38, 6.24, 18.69], [-1.05, 3.12, 18.69], [-5.34, 8.59, 18.71], [0.05, 2.35, 20.59], [0.0, 0.0, 20.61], [-6.43, 9.36, 20.61], [2.27, 5.44, 20.63], [-5.35, 8.56, 22.51], [-1.05, 3.12, 22.53], [-5.38, 6.24, 22.53], [-1.0, 5.47, 22.55], [2.29, 5.46, 24.44], [2.24, 3.12, 24.43], [0.0, 0.01, 24.46], [0.03, 2.33, 24.46], [-1.02, 5.42, 26.35], [1.2, 6.21, 26.38], [-1.1, 3.08, 26.35], [-5.38, 8.62, 26.37], [-0.08, 2.41, 28.35], [-4.18, 12.4, 28.31], [-6.41, 9.21, 28.4], [2.21, 5.35, 28.35], [1.09, 8.64, 6.83], [-3.47, 9.51, 7.54], [0.93, 6.55, 7.56], [-7.69, 5.59, 7.07], [-4.31, 5.44, 9.06], [0.19, 9.32, 8.97], [-2.12, 6.24, 9.06], [-2.05, 8.58, 9.12], [-3.13, 11.7, 10.99], [1.18, 6.23, 11.02], [-3.14, 9.37, 11.02], [-3.25, 2.36, 11.0], [-2.05, 8.59, 12.91], [-2.09, 6.24, 12.93], [0.15, 9.36, 12.93], [-4.31, 5.44, 12.94], [1.22, 8.56, 14.83], [-3.14, 9.36, 14.85], [1.2, 6.24, 14.85], [-7.58, 5.47, 14.86], [-4.29, 5.47, 16.75], [0.15, 9.36, 16.77], [-2.09, 6.24, 16.77], [-2.06, 8.56, 16.79], [-3.11, 11.68, 18.67], [1.2, 6.24, 18.69], [-3.14, 9.36, 18.69], [-3.24, 2.35, 18.71], [-2.05, 8.59, 20.59], [-2.09, 6.24, 20.61], [0.15, 9.36, 20.61], [-4.31, 5.44, 20.63], [1.22, 8.56, 22.51], [-3.14, 9.36, 22.53], [1.2, 6.24, 22.53], [-7.58, 5.47, 22.55], [-4.28, 5.46, 24.44], [0.13, 9.35, 24.43], [-2.09, 6.25, 24.45], [-2.09, 8.57, 24.47], [-7.57, 5.48, 26.37], [-5.35, 6.31, 26.35], [-3.18, 9.38, 26.37], [1.23, 8.54, 26.31], [-2.01, 8.67, 28.24], [-2.33, 6.32, 28.03], [0.38, 9.18, 28.38], [-4.47, 5.35, 28.41], [-3.31, 4.12, 50.7], [1.16, 7.44, 50.7], [-1.13, 2.66, 50.8], [-1.16, 1.14, 48.52], [-1.1, 4.19, 48.52], [1.12, 5.78, 48.55], [-3.3, 4.23, 46.24], [1.15, 7.33, 46.24], [-1.12, 2.66, 46.24], [-1.15, 1.11, 43.97], [-1.09, 4.21, 43.97], [1.12, 5.78, 43.97], [-3.3, 4.23, 41.71], [1.15, 7.33, 41.71], [-1.12, 2.66, 41.71], [-1.15, 1.11, 39.44], [-1.09, 4.21, 39.44], [1.12, 5.78, 39.44], [-3.3, 4.23, 37.18], [1.15, 7.33, 37.18], [-1.12, 2.66, 37.18], [-1.15, 1.12, 34.92], [-1.11, 4.23, 34.9], [1.12, 5.79, 34.9], [-3.35, 4.19, 32.57], [1.19, 7.37, 32.7], [-1.13, 2.72, 32.66], [-1.19, 1.14, 30.5], [-0.97, 4.15, 30.21], [1.15, 5.76, 30.45], [1.07, 4.12, 50.7], [-7.61, 7.44, 50.7], [-5.41, 8.9, 50.8], [-5.44, 7.37, 48.52], [-5.38, 10.42, 48.52], [-7.65, 5.78, 48.55], [1.09, 4.23, 46.24], [-7.62, 7.33, 46.24], [-5.41, 8.9, 46.24], [-5.44, 7.35, 43.97], [-5.38, 10.45, 43.97], [-7.65, 5.78, 43.97], [1.09, 4.23, 41.71], [-7.62, 7.33, 41.71], [-5.41, 8.9, 41.71], [-5.44, 7.35, 39.44], [-5.38, 10.45, 39.44], [-7.65, 5.78, 39.44], [1.09, 4.23, 37.18], [-7.62, 7.33, 37.18], [-5.41, 8.9, 37.18], [-5.42, 7.34, 34.94], [-5.38, 10.45, 34.94], [-7.64, 5.78, 34.97], [1.12, 4.19, 32.66], [-7.63, 7.37, 32.74], [-5.4, 8.87, 32.71], [-5.51, 7.32, 30.31], [-5.27, 10.46, 30.57], [-7.71, 5.86, 30.62], [-3.21, 10.36, 50.7], [-3.23, 7.44, 50.7], [-1.03, 8.9, 50.8], [-1.06, 7.37, 48.52], [-5.48, 4.19, 48.52], [-3.27, 5.78, 48.55], [-3.2, 10.47, 46.24], [-3.23, 7.33, 46.24], [-1.02, 8.9, 46.24], [-1.05, 7.35, 43.97], [-5.48, 4.21, 43.97], [-3.27, 5.78, 43.97], [-3.2, 10.47, 41.71], [-3.23, 7.33, 41.71], [-1.02, 8.9, 41.71], [-1.05, 7.35, 39.44], [-5.48, 4.21, 39.44], [-3.27, 5.78, 39.44], [-3.2, 10.47, 37.18], [-3.23, 7.33, 37.18], [-1.02, 8.9, 37.18], [-1.07, 7.34, 34.89], [-5.46, 4.21, 34.91], [-3.27, 5.77, 34.88], [-3.21, 10.49, 32.75], [-3.26, 7.36, 32.61], [-1.04, 8.88, 32.59], [-0.9, 7.39, 30.31], [-1.43, 10.36, 30.22], [-3.14, 5.76, 30.42]], "largest_force_eV_per_A": 0.042}, "run_times": ["structure search with the learned potential PET-MAD and D3 (186 atoms): 296 s on 16 vCPUs (AMD EPYC).", "r²SCAN+rVV10 potentials and edges of a bulk crystal in our DFT code, 2 runs (3 to 8 atoms): 4 to 5 s each on 16 vCPUs (AMD EPYC).", "HSE06 band edges of a bulk crystal in our DFT code, 2 runs (3 to 8 atoms): 9 to 21 s each on 16 vCPUs (AMD EPYC).", "r²SCAN+rVV10 relaxation of a slab in our DFT code, 3 runs (90 to 186 atoms): 78 to 328 s each on 16 vCPUs (Intel Xeon).", "r²SCAN+rVV10 single point of a slab in our DFT code, 3 runs (90 to 186 atoms): 62 to 309 s each on 16 vCPUs (Intel Xeon)."]}